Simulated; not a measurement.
{"material": "Cmc2₁ Si₂N₂O(110) on P4₂/mnm GeO₂(100)", "family": "junctions of semiconductors and insulators", "design": {"substrate": "GeO2", "film": "Si2N2O", "fit": 1}, "method": "One abrupt interface between two stoichiometric slabs in vacuum, at 0 K, with the film strained to the substrate. Indices are on the axes of each space group's standard setting. Each crystal was relaxed beforehand in r²SCAN+rVV10 in VASP. The learned potential PET-MAD ranked its faces and endings, and with D3 chose the arrangement, and but for magnetic metals and some other magnets set the film's thinning and inner displacements and each slab's far face, which DFT holds as they are. r²SCAN+rVV10 in our DFT code (PAW, 480 eV, dipole correction) relaxed up to 6 Å on each side of the interface, and the same atoms of each slab alone, for up to three pairs of endings. The values are those of the pair with the highest work of separation less the cost of its two cuts, which is the potential's less what the bare slabs gain in DFT. Band edges are those of the unstrained bulk crystals in HSE06, plus any spin–orbit shift from r²SCAN in VASP, lined up by the atoms' potentials in each slab's middle, and followed to the interface along any field there.", "check_against_measurements": {"summary": "The valence offsets were compared with published measurements on 103 pairs, whatever face was measured, and the conduction offsets on 40, many of them derived from measured gaps. They were 0.91 and 0.93 eV off (root mean square). Half of the valence offsets were within 0.38 eV, but 19 missed by over 1 eV, and the worst by 3.9 eV. Sorted afterwards, those with a face that is said to be made neutral by a partly filled plane, or with a warning of a field, did no better than predicting no change, and those with a gap of over 6 eV were about 1.2 eV off. The work and the dipole are unchecked. About a fifth of the library was added after this comparison: most of its magnets, ordered alloys and semimetals, every crystal of over 24 atoms, and those with Pr, Nd or a noble gas.", "properties": {"valence offset": {"bar": "missed, with a mean error in a change of 0.92 eV, against a bar of 0.35 and 1.76 for predicting no change", "least_change_taken_as_resolved": "0.95 eV"}, "conduction offset": {"bar": "missed, with a mean error in a change of 0.70 eV, against a bar of 0.35 and 1.42 for predicting no change", "least_change_taken_as_resolved": "0.95 eV"}}}, "warnings": ["Nothing tests how far the two crystals would react in time, or whether this interface could be grown. Other faces, endings or oxygen contents can give very different values."], "caution": "Some of these results are doubtful; see the notes after them.", "substrate": {"formula": "GeO2", "space_group": "P4_2/mnm", "lattice_lengths_A": [4.4, 4.4, 2.875], "face": "(100)", "cells_in_the_ending": 1, "outer_planes_before_relaxing": "O, Ge at 0.9 Å, O at 1.7 Å, O at 2.2 Å", "on_the_relaxed_bare_face": "each element's outermost atom lies at a depth of 0.0 Å for O and 1.0 Å for Ge", "hse06_gap_eV": 3.75, "r2scan_rvv10_gap_without_spin_orbit_coupling_eV": 2.51, "spin_orbit_coupling_included": true, "bare_ionisation_energy_eV": 9.6, "bare_electron_affinity_eV": 5.85}, "film": {"formula": "Si2N2O", "space_group": "Cmc2_1", "lattice_lengths_A": [8.874, 5.489, 4.849], "face": "(110)", "cells_in_the_ending": 1, "outer_planes_before_relaxing": "SiN, O at 0.6 Å, N at 1.2 Å, Si₂ at 1.6 Å", "on_the_relaxed_bare_face": "each element's outermost atom lies at a depth of 0.0 Å for N, 0.4 Å for Si and 0.6 Å for O", "note": "The lattice lengths are the unstrained crystal's, and the bare levels the strained film's.", "hse06_gap_eV": 6.65, "r2scan_rvv10_gap_without_spin_orbit_coupling_eV": 5.54, "spin_orbit_coupling_included": false, "bare_ionisation_energy_eV": 7.82, "bare_electron_affinity_eV": 1.17}, "fit": "3 cells of Si₂N₂O(110) on 6 of GeO₂(100), with [1-10] along [01-1], in 75.9 Å² and 264 atoms; the film is strained by +3.8% and −3.7% in the plane and −0.1% along its normal", "values": {"valence_offset_eV": 2.02, "conduction_offset_eV": 4.92, "work_of_separation_J_per_m2": 1.3, "shortest_distance_across_A": 1.7, "interface_dipole_eV": 0.24, "alignment": "staggered (type II), with the lower conduction edge in GeO₂ and the higher valence edge in Si₂N₂O"}, "standard_errors": {}, "definitions": {"valence_offset_eV": "The film's valence edge less the substrate's.", "conduction_offset_eV": "The film's conduction edge less the substrate's.", "work_of_separation_J_per_m2": "The energy to part the interface into two relaxed slabs, with the film still strained.", "shortest_distance_across_A": "The shortest distance between an atom of the substrate and one of the film.", "interface_dipole_eV": "How far joining raises the film's levels against the substrate's, from where a common vacuum level puts them."}, "search": ["the learned potential PET-MAD, with D3's dispersion, relaxed 32 placings, and has a work of separation of 1.36 J/m² for this one", "GeO₂ ends, before relaxing and in one cell of its face, in O, Ge at 0.9 Å, O at 1.7 Å, O at 2.2 Å", "Si₂N₂O ends, before relaxing and in one cell of its face, in SiN, O at 0.6 Å, N at 1.2 Å, Si₂ at 1.6 Å"], "other_endings": [], "bonding": "shortest distance across 1.70 Å (Si–O, the film's atom first); contacts within 1.17 times their covalent radii and 0.7 Å of both atoms' shortest: Si–O 4.0 per nm² at 1.70–1.77 Å, N–Ge 2.6 per nm² at 1.80–1.83 Å", "structure": {"cell_A": [[2.875, 4.4, 0.0], [-11.501, 8.799, 0.0], [0.0, 0.0, 50.4]], "symbols": "O Ge O O Ge O O Ge O O Ge O O Ge O O Ge O O Ge O O Ge O O Ge O O Ge O O Ge O O Ge O O Ge O O Ge O O Ge O O Ge O O Ge O O Ge O O Ge O O Ge O O Ge O O Ge O O Ge O O Ge O O Ge O O Ge O O Ge O O Ge O O Ge O O Ge O O Ge O O Ge O O Ge O O Ge O O Ge O O Ge O O Ge O O Ge O O Ge O O Ge O O Ge O O Ge O O Ge O O Ge O O Ge O O Ge O O Ge O O Ge O N Si O N Si Si N O Si N N Si O N Si Si N O Si N N Si O N Si Si N O Si N N Si O N Si Si N O Si N N Si O N Si Si N O Si N N Si O N Si Si N O Si N N Si O N Si Si N O Si N N Si O N Si Si N O Si N N Si O N Si Si N O Si N N Si O N Si Si N O Si N N Si O N Si Si N O Si N N Si O N Si Si N O Si N", "substrate_atoms": 144, "positions_from_the_learned_potential_A": [[-8.63, 10.4, 7.11], [-7.19, 10.92, 8.09], [-8.63, 12.0, 8.86], [-7.19, 9.72, 9.47], [-8.63, 8.8, 10.28], [-10.06, 7.94, 11.13], [-8.63, 10.14, 11.64], [-7.19, 11.0, 12.49], [-8.63, 11.85, 13.34], [-7.19, 9.65, 13.83], [-8.63, 8.8, 14.69], [-10.06, 7.94, 15.54], [-8.63, 10.14, 16.03], [-7.19, 11.0, 16.89], [-8.63, 11.85, 17.74], [-7.19, 9.65, 18.23], [-8.63, 8.8, 19.09], [-10.07, 7.94, 19.92], [-8.65, 10.15, 20.41], [-7.2, 11.01, 21.2], [-8.62, 11.89, 22.09], [-7.21, 9.81, 22.61], [-8.54, 8.71, 23.42], [-9.89, 8.24, 24.51], [-5.75, 6.0, 7.11], [-4.31, 6.52, 8.09], [-5.75, 7.6, 8.86], [-4.31, 5.32, 9.47], [-5.75, 4.4, 10.28], [-4.31, 7.94, 11.13], [-5.75, 5.74, 11.64], [-4.31, 6.6, 12.49], [-5.75, 7.46, 13.34], [-4.31, 5.26, 13.83], [-2.88, 8.8, 14.69], [-4.31, 7.94, 15.54], [-5.75, 5.74, 16.03], [-4.31, 6.6, 16.89], [-5.75, 7.46, 17.74], [-4.31, 5.26, 18.23], [-2.88, 8.8, 19.09], [-4.28, 8.0, 19.99], [-5.68, 5.72, 20.5], [-4.3, 6.73, 21.25], [-5.7, 7.37, 22.2], [-4.04, 4.32, 24.2], [-2.57, 7.63, 24.5], [-4.59, 8.3, 24.58], [-5.75, 10.4, 7.11], [-7.19, 6.52, 8.09], [-8.63, 7.6, 8.86], [-4.31, 9.72, 9.47], [-5.75, 8.8, 10.28], [-7.19, 7.94, 11.13], [-5.75, 10.14, 11.64], [-7.19, 6.6, 12.49], [-8.63, 7.46, 13.34], [-4.31, 9.65, 13.83], [-5.75, 8.8, 14.69], [-7.19, 7.94, 15.54], [-5.75, 10.14, 16.03], [-7.19, 6.6, 16.89], [-8.63, 7.46, 17.74], [-4.31, 9.65, 18.23], [-5.75, 8.8, 19.09], [-7.15, 7.93, 19.97], [-5.76, 10.15, 20.38], [-7.2, 6.53, 21.32], [-8.64, 7.51, 22.05], [-4.42, 9.75, 22.64], [-5.77, 8.84, 23.31], [-7.12, 8.17, 24.31], [-2.88, 6.0, 7.11], [-1.44, 6.52, 8.09], [-2.88, 7.6, 8.86], [-1.44, 5.32, 9.47], [-2.88, 4.4, 10.28], [-4.31, 3.54, 11.13], [-2.88, 5.74, 11.64], [-1.44, 6.6, 12.49], [-2.88, 7.46, 13.34], [-1.44, 5.26, 13.83], [-2.88, 4.4, 14.69], [-4.31, 3.54, 15.54], [-2.88, 5.74, 16.03], [-1.44, 6.6, 16.89], [-2.88, 7.46, 17.74], [-1.44, 5.26, 18.23], [-2.88, 4.4, 19.09], [-4.31, 3.53, 20.04], [-2.92, 5.78, 20.51], [-1.42, 6.49, 21.42], [-2.93, 7.22, 22.54], [-1.38, 5.12, 22.54], [-2.37, 4.17, 23.59], [-1.81, 5.99, 24.88], [-0.0, 1.6, 7.11], [-10.06, 10.92, 8.09], [0.0, 3.2, 8.86], [-10.06, 9.72, 9.47], [0.0, 0.0, 10.28], [1.44, 3.54, 11.13], [-0.0, 1.34, 11.64], [1.44, 2.2, 12.49], [-0.0, 3.06, 13.34], [-10.06, 9.65, 13.83], [0.0, 0.0, 14.69], [1.44, 3.54, 15.54], [0.0, 1.34, 16.03], [1.44, 2.2, 16.89], [-0.0, 3.06, 17.74], [-10.06, 9.65, 18.23], [0.0, 0.0, 19.09], [1.41, 3.51, 19.93], [-0.05, 1.26, 20.45], [1.39, 2.18, 21.28], [-0.01, 2.91, 22.17], [-9.99, 9.7, 22.65], [-8.4, 13.0, 23.48], [-9.48, 11.75, 24.81], [-0.0, 6.0, 7.11], [-1.44, 2.12, 8.09], [-2.88, 3.2, 8.86], [1.44, 5.32, 9.47], [0.0, 4.4, 10.28], [-1.44, 3.54, 11.13], [-0.0, 5.74, 11.64], [-1.44, 2.2, 12.49], [-2.88, 3.06, 13.34], [1.44, 5.26, 13.83], [0.0, 4.4, 14.69], [-1.44, 3.54, 15.54], [-0.0, 5.74, 16.03], [-1.44, 2.2, 16.89], [-2.88, 3.06, 17.74], [1.44, 5.26, 18.23], [0.0, 4.4, 19.09], [-1.45, 3.6, 19.96], [0.05, 5.75, 20.48], [-1.39, 2.29, 21.22], [-2.79, 2.9, 22.3], [1.52, 5.02, 23.47], [0.56, 4.02, 24.62], [-1.09, 3.37, 24.54], [-0.61, 6.93, 43.29], [-4.47, 3.73, 42.87], [-4.17, 5.3, 42.79], [-3.04, 7.73, 42.12], [-4.25, 8.96, 41.89], [-3.28, 6.09, 41.63], [-1.84, 5.21, 41.33], [-2.92, 2.69, 40.67], [-5.72, 6.81, 40.22], [-4.16, 6.11, 40.16], [-2.37, 4.48, 38.69], [-3.47, 5.8, 38.62], [-2.88, 7.24, 38.11], [-4.72, 5.33, 37.52], [-5.9, 6.55, 37.21], [-2.06, 8.09, 36.99], [-3.48, 2.85, 36.65], [-1.66, 4.76, 36.13], [-4.47, 8.82, 35.58], [-2.91, 8.12, 35.5], [-1.12, 6.44, 34.03], [-2.2, 7.78, 33.97], [-4.47, 4.8, 33.44], [-3.44, 7.3, 32.86], [-4.61, 8.51, 32.55], [-3.65, 5.65, 32.33], [-2.2, 4.82, 31.99], [-0.37, 6.72, 31.47], [-6.09, 6.41, 30.89], [-4.52, 5.73, 30.87], [-2.75, 4.06, 29.42], [-3.82, 5.42, 29.34], [-3.23, 6.86, 28.84], [-5.07, 4.95, 28.26], [-6.27, 6.13, 27.86], [-2.37, 7.72, 27.76], [-0.96, 6.85, 27.43], [-2.16, 4.44, 26.92], [-4.72, 8.36, 26.25], [-3.12, 7.8, 26.27], [-4.45, 9.86, 43.29], [-8.3, 6.66, 42.87], [-8.0, 8.23, 42.79], [-6.88, 10.67, 42.12], [-8.08, 11.89, 41.89], [-7.11, 9.02, 41.63], [-5.68, 8.14, 41.33], [-6.75, 5.62, 40.67], [-9.56, 9.74, 40.22], [-7.99, 9.04, 40.16], [-6.2, 7.41, 38.69], [-7.3, 8.74, 38.62], [-6.71, 10.17, 38.11], [-8.56, 8.26, 37.52], [-9.73, 9.48, 37.21], [-5.89, 11.02, 36.99], [-7.31, 5.78, 36.65], [-5.49, 7.69, 36.13], [-8.3, 11.76, 35.58], [-6.74, 11.06, 35.5], [-4.95, 9.38, 34.03], [-6.04, 10.71, 33.97], [-8.3, 7.73, 33.44], [-7.27, 10.23, 32.86], [-8.45, 11.45, 32.55], [-7.49, 8.59, 32.33], [-6.03, 7.75, 31.99], [-4.21, 9.65, 31.47], [-9.9, 9.33, 30.9], [-8.35, 8.64, 30.84], [-6.63, 6.94, 29.35], [-7.68, 8.31, 29.25], [-6.93, 9.68, 28.81], [-8.94, 7.84, 28.16], [-10.16, 9.03, 27.85], [-6.34, 10.57, 27.54], [-4.79, 9.81, 27.17], [-5.75, 7.27, 26.82], [-8.75, 11.27, 26.31], [-7.31, 10.52, 26.22], [-8.28, 12.8, 43.29], [-0.63, 0.79, 42.87], [-0.33, 2.37, 42.79], [0.79, 4.8, 42.12], [-0.41, 6.02, 41.89], [0.55, 3.15, 41.63], [-9.51, 11.07, 41.33], [-10.58, 8.55, 40.67], [-1.89, 3.87, 40.22], [-0.32, 3.18, 40.16], [-10.04, 10.35, 38.69], [0.37, 2.87, 38.62], [0.96, 4.3, 38.11], [-0.89, 2.4, 37.52], [-2.06, 3.62, 37.21], [1.77, 5.16, 36.99], [-11.15, 8.72, 36.65], [-9.32, 10.62, 36.13], [-0.63, 5.89, 35.58], [0.92, 5.19, 35.5], [-8.79, 12.31, 34.03], [1.63, 4.85, 33.97], [-0.64, 1.87, 33.44], [0.4, 4.36, 32.86], [-0.78, 5.58, 32.55], [0.18, 2.72, 32.33], [-9.86, 10.68, 31.99], [-8.04, 12.59, 31.47], [-2.23, 3.47, 30.92], [-0.67, 2.77, 30.84], [-10.43, 9.89, 29.37], [0.01, 2.44, 29.29], [0.55, 3.9, 28.76], [-1.26, 1.99, 28.21], [-2.42, 3.21, 27.95], [1.35, 4.77, 27.62], [-8.73, 12.71, 27.28], [-9.94, 10.29, 26.85], [-1.16, 5.56, 26.35], [0.41, 4.91, 26.18]], "relaxed_positions_A": [[-8.63, 10.4, 7.11], [-7.19, 10.92, 8.09], [-8.63, 12.0, 8.86], [-7.19, 9.72, 9.47], [-8.63, 8.8, 10.28], [-10.06, 7.94, 11.13], [-8.63, 10.14, 11.64], [-7.19, 11.0, 12.49], [-8.63, 11.85, 13.34], [-7.19, 9.65, 13.83], [-8.63, 8.8, 14.69], [-10.06, 7.94, 15.54], [-8.63, 10.14, 16.03], [-7.19, 11.0, 16.89], [-8.63, 11.85, 17.74], [-7.19, 9.65, 18.23], [-8.63, 8.8, 19.09], [-10.06, 7.93, 19.9], [-8.65, 10.15, 20.39], [-7.2, 11.01, 21.21], [-8.62, 11.89, 22.07], [-7.21, 9.8, 22.6], [-8.55, 8.72, 23.42], [-9.89, 8.24, 24.51], [-5.75, 6.0, 7.11], [-4.31, 6.52, 8.09], [-5.75, 7.6, 8.86], [-4.31, 5.32, 9.47], [-5.75, 4.4, 10.28], [-4.31, 7.94, 11.13], [-5.75, 5.74, 11.64], [-4.31, 6.6, 12.49], [-5.75, 7.46, 13.34], [-4.31, 5.26, 13.83], [-2.88, 8.8, 14.69], [-4.31, 7.94, 15.54], [-5.75, 5.74, 16.03], [-4.31, 6.6, 16.89], [-5.75, 7.46, 17.74], [-4.31, 5.26, 18.23], [-2.88, 8.8, 19.09], [-4.29, 7.99, 19.96], [-5.7, 5.71, 20.49], [-4.29, 6.71, 21.23], [-5.71, 7.38, 22.15], [-4.1, 4.32, 24.15], [-2.62, 7.64, 24.54], [-4.57, 8.23, 24.55], [-5.75, 10.4, 7.11], [-7.19, 6.52, 8.09], [-8.63, 7.6, 8.86], [-4.31, 9.72, 9.47], [-5.75, 8.8, 10.28], [-7.19, 7.94, 11.13], [-5.75, 10.14, 11.64], [-7.19, 6.6, 12.49], [-8.63, 7.46, 13.34], [-4.31, 9.65, 13.83], [-5.75, 8.8, 14.69], [-7.19, 7.94, 15.54], [-5.75, 10.14, 16.03], [-7.19, 6.6, 16.89], [-8.63, 7.46, 17.74], [-4.31, 9.65, 18.23], [-5.75, 8.8, 19.09], [-7.16, 7.92, 19.94], [-5.76, 10.15, 20.37], [-7.21, 6.52, 21.32], [-8.64, 7.52, 22.04], [-4.42, 9.73, 22.64], [-5.77, 8.81, 23.3], [-7.12, 8.14, 24.29], [-2.88, 6.0, 7.11], [-1.44, 6.52, 8.09], [-2.88, 7.6, 8.86], [-1.44, 5.32, 9.47], [-2.88, 4.4, 10.28], [-4.31, 3.54, 11.13], [-2.88, 5.74, 11.64], [-1.44, 6.6, 12.49], [-2.88, 7.46, 13.34], [-1.44, 5.26, 13.83], [-2.88, 4.4, 14.69], [-4.31, 3.54, 15.54], [-2.88, 5.74, 16.03], [-1.44, 6.6, 16.89], [-2.88, 7.46, 17.74], [-1.44, 5.26, 18.23], [-2.88, 4.4, 19.09], [-4.32, 3.53, 20.02], [-2.91, 5.76, 20.47], [-1.42, 6.49, 21.42], [-2.94, 7.19, 22.47], [-1.42, 5.09, 22.5], [-2.4, 4.19, 23.6], [-1.88, 5.96, 24.84], [-0.0, 1.6, 7.11], [-10.06, 10.92, 8.09], [0.0, 3.2, 8.86], [-10.06, 9.72, 9.47], [0.0, 0.0, 10.28], [1.44, 3.54, 11.13], [-0.0, 1.34, 11.64], [1.44, 2.2, 12.49], [0.0, 3.06, 13.34], [-10.06, 9.65, 13.83], [0.0, 0.0, 14.69], [1.44, 3.54, 15.54], [0.0, 1.34, 16.03], [1.44, 2.2, 16.89], [0.0, 3.06, 17.74], [-10.06, 9.65, 18.23], [0.0, 0.0, 19.09], [1.41, 3.5, 19.91], [-0.05, 1.26, 20.43], [1.39, 2.17, 21.29], [-0.01, 2.92, 22.15], [-10.01, 9.69, 22.63], [-8.42, 12.98, 23.49], [-9.49, 11.76, 24.75], [-0.0, 6.0, 7.11], [-1.44, 2.12, 8.09], [-2.88, 3.2, 8.86], [1.44, 5.32, 9.47], [0.0, 4.4, 10.28], [-1.44, 3.54, 11.13], [-0.0, 5.74, 11.64], [-1.44, 2.2, 12.49], [-2.88, 3.06, 13.34], [1.44, 5.26, 13.83], [0.0, 4.4, 14.69], [-1.44, 3.54, 15.54], [0.0, 5.74, 16.03], [-1.44, 2.2, 16.89], [-2.88, 3.06, 17.74], [1.44, 5.26, 18.23], [0.0, 4.4, 19.09], [-1.45, 3.57, 19.93], [0.05, 5.74, 20.47], [-1.4, 2.28, 21.23], [-2.81, 2.92, 22.28], [1.51, 5.01, 23.42], [0.53, 4.02, 24.59], [-1.12, 3.35, 24.5], [-0.64, 6.93, 43.27], [-4.5, 3.73, 42.85], [-4.2, 5.3, 42.77], [-3.07, 7.73, 42.1], [-4.28, 8.96, 41.87], [-3.31, 6.08, 41.61], [-1.87, 5.2, 41.31], [-2.95, 2.69, 40.65], [-5.75, 6.8, 40.2], [-4.19, 6.11, 40.14], [-2.4, 4.48, 38.66], [-3.5, 5.8, 38.6], [-2.91, 7.23, 38.09], [-4.75, 5.33, 37.5], [-5.93, 6.55, 37.19], [-2.09, 8.09, 36.97], [-3.51, 2.85, 36.63], [-1.69, 4.75, 36.11], [-4.5, 8.82, 35.56], [-2.94, 8.12, 35.48], [-1.15, 6.44, 34.01], [-2.23, 7.78, 33.95], [-4.5, 4.8, 33.42], [-3.47, 7.29, 32.84], [-4.64, 8.51, 32.53], [-3.68, 5.65, 32.31], [-2.23, 4.81, 31.97], [-0.4, 6.72, 31.45], [-6.13, 6.41, 30.88], [-4.56, 5.72, 30.85], [-2.78, 4.06, 29.39], [-3.85, 5.42, 29.33], [-3.24, 6.86, 28.85], [-5.09, 4.96, 28.23], [-6.31, 6.13, 27.84], [-2.39, 7.73, 27.78], [-0.99, 6.84, 27.4], [-2.2, 4.41, 26.86], [-4.75, 8.34, 26.26], [-3.15, 7.79, 26.28], [-4.48, 9.86, 43.27], [-8.33, 6.66, 42.85], [-8.03, 8.23, 42.77], [-6.91, 10.66, 42.1], [-8.11, 11.89, 41.87], [-7.14, 9.02, 41.61], [-5.71, 8.14, 41.31], [-6.78, 5.62, 40.65], [-9.59, 9.74, 40.2], [-8.02, 9.04, 40.14], [-6.23, 7.41, 38.66], [-7.33, 8.73, 38.6], [-6.74, 10.17, 38.09], [-8.59, 8.26, 37.5], [-9.76, 9.48, 37.19], [-5.92, 11.02, 36.97], [-7.34, 5.78, 36.63], [-5.52, 7.69, 36.11], [-8.33, 11.76, 35.56], [-6.77, 11.06, 35.48], [-4.98, 9.37, 34.01], [-6.07, 10.71, 33.95], [-8.33, 7.73, 33.42], [-7.3, 10.23, 32.84], [-8.48, 11.44, 32.53], [-7.52, 8.59, 32.31], [-6.06, 7.75, 31.97], [-4.24, 9.65, 31.45], [-9.93, 9.33, 30.88], [-8.38, 8.63, 30.81], [-6.66, 6.94, 29.32], [-7.72, 8.31, 29.23], [-6.97, 9.68, 28.77], [-8.97, 7.84, 28.11], [-10.18, 9.04, 27.82], [-6.38, 10.57, 27.5], [-4.82, 9.81, 27.13], [-5.8, 7.25, 26.77], [-8.77, 11.25, 26.29], [-7.33, 10.5, 26.16], [-8.31, 12.79, 43.27], [-0.66, 0.79, 42.85], [-0.36, 2.37, 42.77], [0.76, 4.8, 42.1], [-0.44, 6.02, 41.87], [0.52, 3.15, 41.61], [-9.54, 11.07, 41.31], [-10.61, 8.55, 40.65], [-1.92, 3.87, 40.2], [-0.35, 3.18, 40.14], [-10.07, 10.34, 38.66], [0.34, 2.87, 38.6], [0.93, 4.3, 38.09], [-0.92, 2.4, 37.5], [-2.09, 3.61, 37.19], [1.74, 5.16, 36.97], [-11.18, 8.72, 36.63], [-9.35, 10.62, 36.11], [-0.66, 5.89, 35.56], [0.89, 5.19, 35.48], [-8.82, 12.31, 34.01], [1.6, 4.85, 33.95], [-0.67, 1.87, 33.42], [0.37, 4.36, 32.84], [-0.81, 5.58, 32.53], [0.15, 2.72, 32.31], [-9.89, 10.68, 31.97], [-8.07, 12.58, 31.45], [-2.26, 3.46, 30.91], [-0.7, 2.77, 30.82], [-10.45, 9.89, 29.34], [-0.01, 2.44, 29.27], [0.51, 3.89, 28.71], [-1.28, 1.99, 28.17], [-2.44, 3.21, 27.93], [1.33, 4.76, 27.6], [-8.75, 12.71, 27.24], [-9.98, 10.29, 26.79], [-1.2, 5.54, 26.33], [0.37, 4.92, 26.14]], "largest_force_eV_per_A": 0.242}, "notes_on_the_results": {"warnings": ["The joined cell has rearranged, moving an atom of O in GeO₂ by 2.1 Å, and another search could end elsewhere."]}, "run_times": ["structure search with the learned potential PET-MAD and D3 (264 atoms): 1,278 s on 16 vCPUs (AMD EPYC).", "r²SCAN+rVV10 potentials and edges of a bulk crystal in our DFT code, 2 runs (6 to 10 atoms): 4 to 12 s each on 16 vCPUs (AMD EPYC).", "HSE06 band edges of a bulk crystal in our DFT code, 2 runs (6 to 10 atoms): 5 to 7 s each on 16 vCPUs (AMD EPYC).", "r²SCAN+rVV10 relaxation of a slab in our DFT code, 3 runs (120 to 264 atoms): 81 to 1,927 s each on 16 vCPUs (AMD EPYC).", "r²SCAN+rVV10 single point of a slab in our DFT code, 3 runs (120 to 264 atoms): 37 to 898 s each on 16 vCPUs (AMD EPYC, Intel Xeon)."]}